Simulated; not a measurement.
{"film": "amorphous In–Ga–Zn oxide (In:Ga:Zn = 2:3:1)", "defect": "one added F", "series": "Added F atoms in amorphous In–Ga–Zn oxide (In:Ga:Zn = 2:3:1), from site to site", "method": "Plane-wave PAW DFT in our DFT code, at the one k-point (¼, ¼, ¼) and at the film's own fixed lattice. r²SCAN found the structures, with the middle of a smooth cutoff at 330 eV in the searches and then at 540 eV. HSE06, DD-PBE0 and HISS are single points at those structures, at 510 eV. DD-PBE0 has 1/ε∞ = 0.282 of exact exchange, by the film's calculated ε∞, and HISS is a double range-separated hybrid. An even number of electrons was relaxed without spin, and then tested for a lower magnetic state in r²SCAN, but not in the hybrids. \"HSE06, relaxed\" is no single point, but has each structure converged again in HSE06. At each charge DFT relaxed starting structures about the site. Where a first round of those gave a form of the wanted sort, with an even number of electrons, a learned potential proposed more. The lowest form of that sort was taken, which needn't be the lowest in the cell. Where hops were searched, it then settled, step by step, into any lower minimum that it reaches with its charge kept, either over less than 0.2 eV or, if that minimum is no hop away, by a way no higher than its lowest hop. The film wasn't annealed about it. Only the ion F⁻ was searched, between the film's atoms or in the place of an O that it pushes out. The first starts lay within about 3.5 Å of the chosen O, and were followed wherever they relaxed to. A hop moves the defect by over 1.5 Å, or changes which anions are bonded to each other. It keeps its charge all the way, and in r²SCAN has a barrier back of at least 0.15 eV. Ways on which the charge leaves for a band weren't aimed at, and don't count. A move of under 2.5 Å counts only if the ion both loses a metal and gains one. Changing places with an O was hardly searched. A hop may only cross the void that it's in, and leaving that can take several times as much, so the lowest doesn't show how mobile it is. A hop's barrier is r²SCAN's highest saddle over the start, with no zero-point energy or correction for images. Where it has several, those within 0.1 eV of that one were tested too, and some lower ones, as where its prefactor is large. Its rate adds the waiting time over any of them that lengthens the wait by a quarter or more in some method. An untested one may still be the slowest. A rate is along that one way, and counts no time in any minimum but the start. A hop's end may fall further. A single hop may be undone, so these aren't the activation energies of diffusion. Climbing-image nudged elastic bands (NEBs) ran towards the likeliest neighbouring minima. A saddle was sought at each hump, and any that converged was relaxed down both sides, until saddles, or NEBs with no hump, joined the two ends, or a few rounds had run. The lowest hops found are given, with each sort of end in turn. Rates are from harmonic transition-state theory with quantum modes and no thermal expansion, times Skodje and Truhlar's tunnelling factor for a parabolic barrier. A prefactor is one saddle's rate divided by exp(−barrier/kT), so it includes the zero-point energy, which the barrier leaves out. Every method's rate has r²SCAN's prefactor, in which any other mode within 15 cm⁻¹ of zero counts as 15. The modes are the whole cell's, at the lower cutoff. Structures and charges are r²SCAN's. A way that was still unjoined after a few rounds of NEBs was dropped, unless those put it under every joined hop, in which case more were run. In, Ga and Zn count as bonded to O, F or N within 2.65, 2.35 and 2.5 Å, and to Cl within 0.35 more. Two anions are bonded within 2.1 Å, or 2.3 with Cl. A metal's count of O leaves out an added O₂. Its bond to O is broken or made if it passes that length by 0.15 Å on both sides.", "film's_making": "The film is modelled by 8 cubic, periodic and stoichiometric cells of 174 atoms, with no surface and no hydrogen of their own. A learned potential cooled each from a melt, at 10 K/ps from 1,900 to 700 K, at no pressure. r²SCAN relaxed the cells to zero pressure, though a cube keeps a shear stress of about 1 GPa, and aged them: it put a vacancy (neutral, and +2) or a proton at each O, or a hydride beside each metal atom, relaxed, undid that and relaxed again, and kept any form that was over 0.04 eV lower with no O–O or metal–metal bond. A wider search can still find lower ones. A sputtered or ALD film isn't made so, and its structure may differ.", "known_errors": "At 14 sites of seven such defects in two compositions, r²SCAN's search was repeated with about twice the starts and paths. Two, of F and Cl in an O's place, found lower starts and hadn't ended. Of the others' 14 lowest barriers, eight stayed within 0.05 eV, and six fell, by 3 to 23%, so a lower hop is often missed. Converged again in cells four times as large, in r²SCAN at the lower cutoff, 13 barriers moved by 0.06 eV (root mean square; 4% of their mean), and one of them by about 20%. Another, which moves 26 atoms, didn't converge there. At the same structures, 94 r²SCAN barriers, none of them O₂'s, differed in VASP by 0.05 eV (root mean square; 4% of their mean), and the oxide ion's by 9%. Against the RPA at the same structures, 131 barriers of F, Cl, N₂ and the oxide ion differed by 8% in r²SCAN, 4% in HSE06, 5% in DD-PBE0 and 14% in HISS (root mean squares, over their mean of 1.3 eV). These defects' prefactors weren't tested, and nor was the harmonic approximation.", "lab_check": "We know of no measured barrier or rate that is surely this defect's, so these values are unchecked.", "cell": {"atoms": "In24 Ga36 Zn12 O102", "side_Å": 12.95, "film's_density_g/cm³": 5.81}, "site": "cell 5, site 122, an O that was chosen at random, apart from its cell's others", "charges": [{"charge": "−1", "start": {"it_is": "a fluoride ion", "its_anions": [{"atom": "F", "its_metals_(and_how_many_O_each_has)": "Ga at 1.98 Å (5 O), In at 2.19 Å (5 O)", "Bader_charge_e": -0.82}]}, "search": "21 relaxations at neighbouring places, 30 NEBs and 24 saddles, some of which may be the same", "hops": [{"hop": "F moves to another place", "its_move_Å": 4.11, "its_metals": {"kept": "none", "lost": "InGa", "gained": "InGaZn"}, "saddles_on_the_way": 1, "film's_change": {"furthest_move": "F by 4.11 Å", "move_over_0.5_Å": "1 F"}, "saddle": {"its_unstable_mode_moves_most": "F", "its_anions": [{"atom": "F", "its_metals_(and_how_many_O_each_has)": "Ga at 1.93 Å (4 O), Zn at 2.47 Å (4 O), In at 2.60 Å (6 O), In at 2.62 Å (4 O)", "Bader_charge_e": -0.82}], "atoms_within_3.5_Å_of_the_moving_F_xyz": "F 0.00 0.00 0.00; Ga 0.75 0.35 -1.75; O 0.81 2.11 -0.80; Zn -2.44 -0.12 0.39; O 0.51 -1.81 1.61; O 0.34 -1.57 -1.98; In -0.36 -2.57 -0.16; In 1.85 -0.27 1.83; O -1.80 1.19 1.63; O -2.20 -1.61 -0.78; In 0.11 2.70 1.23; O 0.77 1.19 2.70; O -0.54 0.77 -3.07; O 2.60 0.38 -1.94; Zn -0.82 0.26 3.19; In -1.72 -1.06 -2.83", "imaginary_wavenumber_cm⁻¹": 95}, "end": {"it_is": "a fluoride ion", "its_anions": [{"atom": "F", "its_metals_(and_how_many_O_each_has)": "Zn at 1.99 Å (3 O), Ga at 2.17 Å (4 O), In at 2.38 Å (6 O)", "Bader_charge_e": -0.81}]}, "end_over_the_start_eV": {"r²SCAN": 0.46, "HSE06": 0.41, "DD-PBE0": 0.41, "HISS": 0.41, "HSE06, relaxed": 0.4}, "barrier_eV": {"r²SCAN": 1.58, "HSE06": 1.54, "DD-PBE0": 1.54, "HISS": 1.51, "HSE06, relaxed": 1.52}, "barrier's_range_across_methods": {"eV": 0.07, "percent_of_their_mean": 4}, "zero-point_change_eV": 0.03, "rates": {"100 °C": {"prefactor_THz": 3.3, "log10_of_the_rate_per_second": {"r²SCAN": -8.8, "HSE06": -8.2, "DD-PBE0": -8.2, "HISS": -7.9, "HSE06, relaxed": -8.0}, "range_in_decades": 0.9}, "250 °C": {"prefactor_THz": 4.3, "log10_of_the_rate_per_second": {"r²SCAN": -2.6, "HSE06": -2.2, "DD-PBE0": -2.2, "HISS": -1.9, "HSE06, relaxed": -2.0}, "range_in_decades": 0.6}, "400 °C": {"prefactor_THz": 4.7, "log10_of_the_rate_per_second": {"r²SCAN": 0.9, "HSE06": 1.2, "DD-PBE0": 1.2, "HISS": 1.4, "HSE06, relaxed": 1.3}, "range_in_decades": 0.5}}}, {"hop": "F moves to another place", "its_move_Å": 4.42, "its_metals": {"kept": "none", "lost": "InGa", "gained": "In2Zn"}, "saddles_on_the_way": 2, "film's_change": {"furthest_move": "F by 4.42 Å", "move_over_0.5_Å": "1 F, 7 O, 1 Ga and 1 Zn", "bonds_broken": "2 In–O, 1 Ga–O and 3 Zn–O", "bonds_made": "1 In–O and 2 Zn–O"}, "saddle": {"its_unstable_mode_moves_most": "O", "its_anions": [{"atom": "F", "its_metals_(and_how_many_O_each_has)": "Zn at 1.98 Å (3 O), In at 2.36 Å (6 O), In at 2.59 Å (6 O)", "Bader_charge_e": -0.81}], "moving_O's_metals": "Ga at 1.82 Å (4 O), In at 2.13 Å (6 O), In at 2.16 Å (6 O)", "atoms_within_3.5_Å_of_the_moving_O_xyz": "O 0.00 0.00 0.00; Ga 1.07 1.34 -0.59; In -0.34 -1.82 1.06; In -1.39 -0.30 -1.62; O -2.26 -1.08 0.35; F 0.10 -2.13 -1.47; O -0.12 1.73 -1.97; Zn -2.27 0.53 1.42; O 1.41 2.20 1.07; O 0.59 -0.70 2.76; O 2.86 1.07 -0.94", "imaginary_wavenumber_cm⁻¹": 95}, "end": {"it_is": "a fluoride ion", "its_anions": [{"atom": "F", "its_metals_(and_how_many_O_each_has)": "Zn at 2.04 Å (4 O), In at 2.23 Å (5 O), In at 2.35 Å (5 O)", "Bader_charge_e": -0.8}]}, "end_over_the_start_eV": {"r²SCAN": 1.13, "HSE06": 1.04, "DD-PBE0": 1.02, "HISS": 0.89, "HSE06, relaxed": 1.03}, "barrier_eV": {"r²SCAN": 1.65, "HSE06": 1.65, "DD-PBE0": 1.64, "HISS": 1.61, "HSE06, relaxed": 1.65}, "barrier's_range_across_methods": {"eV": 0.04, "percent_of_their_mean": 2}, "zero-point_change_eV": 0.02, "rates": {"100 °C": {"prefactor_THz": 5.3, "log10_of_the_rate_per_second": {"r²SCAN": -9.6, "HSE06": -9.6, "DD-PBE0": -9.5, "HISS": -9.1, "HSE06, relaxed": -9.5}, "range_in_decades": 0.5}, "250 °C": {"prefactor_THz": 6.4, "log10_of_the_rate_per_second": {"r²SCAN": -3.1, "HSE06": -3.1, "DD-PBE0": -3.0, "HISS": -2.7, "HSE06, relaxed": -3.1}, "range_in_decades": 0.4}, "400 °C": {"prefactor_THz": 7.0, "log10_of_the_rate_per_second": {"r²SCAN": 0.5, "HSE06": 0.5, "DD-PBE0": 0.5, "HISS": 0.8, "HSE06, relaxed": 0.5}, "range_in_decades": 0.3}}}], "barriers_of_the_other_hops_that_were_found,_in_r²SCAN_at_the_lower_cutoff_eV": [1.84, 2.39, 2.42]}], "note_on_the_runs": "A run of rough relaxations has up to four, with the time of all and the steps of the longest.", "run_times": ["rough r²SCAN relaxations of a search, in our DFT code, 6 runs (175 atoms): 225 to 1,084 s each on 4 vCPUs (AMD EPYC, Intel Xeon).", "rough r²SCAN bands, with their saddles and descents, in our DFT code, 30 runs (175 atoms): 210 to 6,093 s each on 4 vCPUs (AMD EPYC, AMD EPYC 9755, Intel Xeon).", "r²SCAN saddle search and single point, in our DFT code, 2 runs (175 atoms): 293 to 327 s each on 8 vCPUs (AMD EPYC 9755).", "single points in HSE06, DD-PBE0, HISS, with the search for lower states, in our DFT code, 4 runs (175 atoms): 40 to 68 s each on one H100.", "HSE06 saddle search and single point, in our DFT code, 2 runs (175 atoms): 29 to 33 s each on one H100.", "r²SCAN relaxation and single point, in our DFT code, 2 runs (175 atoms): 174 to 263 s each on 8 vCPUs (AMD EPYC, AMD EPYC 9755).", "HSE06 relaxation and single point, in our DFT code, 2 runs (175 atoms): 24 to 28 s each on one H100.", "the whole cell's rough r²SCAN force constants, by finite differences, in our DFT code, 3 runs (175 atoms): 220 to 237 s each on one H100."]}